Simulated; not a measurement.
{"material": "R-3m Ba₃Nb₂O₈(01-12) on Fm-3m MnSe(100)", "family": "junctions of semiconductors and insulators", "design": {"substrate": "MnSe", "film": "Ba3Nb2O8", "fit": 1}, "method": "One abrupt interface between two stoichiometric slabs in vacuum, at 0 K, with the film strained to the substrate. Indices are on the axes of each space group's standard setting. Each crystal was relaxed beforehand in r²SCAN+rVV10 in VASP. The learned potential PET-MAD ranked its faces and endings, and with D3 chose the arrangement, and but for magnetic metals and some other magnets set the film's thinning and inner displacements and each slab's far face, which DFT holds as they are. r²SCAN+rVV10 in our DFT code (PAW, 480 eV, dipole correction) relaxed up to 6 Å on each side of the interface, and the same atoms of each slab alone, for up to three pairs of endings. The values are those of the pair with the highest work of separation less the cost of its two cuts, which is the potential's less what the bare slabs gain in DFT. Band edges are those of the unstrained bulk crystals in HSE06, plus any spin–orbit shift from r²SCAN in VASP, lined up by the atoms' potentials in each slab's middle, and followed to the interface along any field there.", "check_against_measurements": {"summary": "The valence offsets were compared with published measurements on 103 pairs, whatever face was measured, and the conduction offsets on 40, many of them derived from measured gaps. They were 0.91 and 0.93 eV off (root mean square). Half of the valence offsets were within 0.38 eV, but 19 missed by over 1 eV, and the worst by 3.9 eV. Sorted afterwards, those with a face that is said to be made neutral by a partly filled plane, or with a warning of a field, did no better than predicting no change, and those with a gap of over 6 eV were about 1.2 eV off. The work and the dipole are unchecked. About a fifth of the library was added after this comparison: most of its magnets, ordered alloys and semimetals, every crystal of over 24 atoms, and those with Pr, Nd or a noble gas.", "properties": {"valence offset": {"bar": "missed, with a mean error in a change of 0.92 eV, against a bar of 0.35 and 1.76 for predicting no change", "least_change_taken_as_resolved": "0.95 eV"}, "conduction offset": {"bar": "missed, with a mean error in a change of 0.70 eV, against a bar of 0.35 and 1.42 for predicting no change", "least_change_taken_as_resolved": "0.95 eV"}}}, "known_limit": "Our DFT code often warns that a k-mesh, which is shifted off Γ, lacks the crystal's symmetry. For 107 bulk crystals with that warning, the HSE06 gaps were within 0.1 eV of VASP's. Its effect on the slabs is untested.", "warnings": ["HSE06 can miss a magnet's gap by over 1 eV. It makes those of iron(III)'s and chromium(III)'s oxides too wide, and those of manganese(II)'s compounds too narrow.", "Nothing tests how far the two crystals would react in time, or whether this interface could be grown. Other faces, endings or oxygen contents can give very different values."], "caution": "Some of these results are doubtful; see the notes after them.", "substrate": {"formula": "MnSe", "space_group": "Fm-3m", "lattice_lengths_A": [5.398, 5.398, 5.398], "face": "(100)", "cells_in_the_ending": 1, "outer_planes_before_relaxing": "Mn₂Se₂, Mn₂Se₂ at 2.7 Å", "on_the_relaxed_bare_face": "each element's outermost atom lies at a depth of 0.0 Å for Se and 0.3 Å for Mn", "space_group_note": "The group is that without the spins. The cell was relaxed in a magnetic order of lower symmetry.", "hse06_gap_eV": 2.2, "r2scan_rvv10_gap_without_spin_orbit_coupling_eV": 1.45, "spin_orbit_coupling_included": true, "bare_ionisation_energy_eV": 4.96, "bare_electron_affinity_eV": 2.76}, "film": {"formula": "Ba3Nb2O8", "space_group": "R-3m", "lattice_lengths_A": [6.006, 6.006, 21.349], "face": "(01-12)", "cells_in_the_ending": 1, "outer_planes_before_relaxing": "O, BaO at 0.4 Å, Nb at 1.3 Å, BaO₂ at 2.1 Å", "on_the_relaxed_bare_face": "each element's outermost atom lies at a depth of 0.0 Å for O, 0.5 Å for Ba and 1.1 Å for Nb", "note": "The lattice lengths are the unstrained crystal's, and the bare levels the strained film's.", "hse06_gap_eV": 6.19, "r2scan_rvv10_gap_without_spin_orbit_coupling_eV": 5.24, "spin_orbit_coupling_included": true, "bare_ionisation_energy_eV": 6.79, "bare_electron_affinity_eV": 0.6}, "fit": "2 cells of Ba₃Nb₂O₈(01-12) on 3 of MnSe(100), with [01-1-1] along [01-1], in 87.4 Å² and 212 atoms; the film is strained by −3.6% and −4.6% in the plane and +4.5% along its normal", "values": {"valence_offset_eV": -3.82, "conduction_offset_eV": 0.17, "work_of_separation_J_per_m2": 0.77, "shortest_distance_across_A": 2.09, "interface_dipole_eV": -1.98, "alignment": "straddling (type I), with the lower conduction edge in MnSe and the higher valence edge in MnSe"}, "standard_errors": {}, "definitions": {"valence_offset_eV": "The film's valence edge less the substrate's.", "conduction_offset_eV": "The film's conduction edge less the substrate's.", "work_of_separation_J_per_m2": "The energy to part the interface into two relaxed slabs, with the film still strained.", "shortest_distance_across_A": "The shortest distance between an atom of the substrate and one of the film.", "interface_dipole_eV": "How far joining raises the film's levels against the substrate's, from where a common vacuum level puts them."}, "search": ["the learned potential PET-MAD, with D3's dispersion, relaxed 32 placings, and has a work of separation of 0.88 J/m² for this one", "MnSe ends, before relaxing and in one cell of its face, in Mn₂Se₂, Mn₂Se₂ at 2.7 Å", "Ba₃Nb₂O₈ ends, before relaxing and in one cell of its face, in O, BaO at 0.4 Å, Nb at 1.3 Å, BaO₂ at 2.1 Å", "the potential has no spin, and was given Mg in place of Mn"], "other_endings": [], "bonding": "shortest distance across 2.09 Å (O–Mn, the film's atom first); contacts within 1.17 times their covalent radii and 0.7 Å of both atoms' shortest: O–Mn 4.6 per nm² at 2.09–2.11 Å, Ba–Mn 1.1 per nm² at 3.09 Å, Ba–Se 6.9 per nm² at 3.12–3.73 Å", "magnetism": ["bulk MnSe is antiferromagnetic, with 4.4 µB on Mn, which came lowest from 3 collinear starts in VASP's r²SCAN before it was relaxed, by 59 meV for each magnetic atom; longer and non-collinear orders weren't tried, and the real crystal's may differ", "in our DFT code's spheres, which differ from VASP's, its magnetic atoms nearest the interface have 4.0 to 4.2 µB on Mn, against 4.3 µB on Mn at the bare face; inside the slab they have 4.2 to 4.4 µB on Mn", "MnSe's cells are counted as magnetic ones, and its slab's moments needn't cancel", "MnSe's spin–orbit shifts are for one arbitrary direction of its spins", "with spins started as in the bulk, the joined cell has 0.0 µB, and its parts 0.0"], "moments_of_the_structures_atoms_bohr_magnetons": [4.36, 0.02, -4.36, -0.02, 4.38, -0.01, -4.38, 0.01, 4.36, 0.0, -4.36, -0.0, 4.35, -0.0, -4.35, 0.0, 4.35, 0.0, -4.35, -0.0, 4.35, 0.0, -4.35, -0.0, 4.37, -0.0, -4.37, 0.0, 4.37, -0.01, -4.38, 0.01, 4.03, -0.01, -4.01, 0.01, 4.36, 0.02, -4.36, -0.02, 4.38, -0.01, -4.38, 0.01, 4.36, 0.0, -4.36, -0.0, 4.35, -0.0, -4.35, 0.0, 4.35, 0.0, -4.35, 0.0, 4.35, 0.0, -4.35, -0.0, 4.37, 0.0, -4.37, -0.0, 4.34, -0.01, -4.34, 0.01, 4.03, -0.02, -4.07, 0.01, 4.36, 0.02, -4.36, -0.02, 4.38, -0.01, -4.38, 0.01, 4.36, 0.0, -4.36, -0.0, 4.35, -0.0, -4.35, 0.0, 4.35, 0.0, -4.35, 0.0, 4.35, -0.0, -4.35, 0.0, 4.25, 0.0, -4.31, -0.0, 4.34, 0.01, -4.34, -0.02, 4.21, -0.02, -4.0, 0.0, 0.0, -0.0, -0.0, -0.0, 0.0, 0.0, 0.0, 0.0, 0.0, -0.0, 0.0, 0.0, -0.0, -0.0, 0.0, 0.0, -0.0, 0.0, 0.0, 0.0, 0.0, -0.0, 0.0, -0.0, 0.0, -0.0, -0.0, 0.0, -0.0, -0.0, 0.0, 0.0, 0.0, -0.0, -0.0, -0.0, -0.0, -0.0, -0.0, -0.0, -0.0, 0.0, -0.0, -0.0, -0.0, 0.0, -0.0, -0.0, -0.0, 0.03, -0.01, -0.02, -0.0, -0.0, -0.0, -0.0, 0.0, -0.0, 0.0, 0.0, 0.0, -0.0, -0.0, 0.0, -0.0, -0.0, 0.0, 0.0, -0.0, 0.0, -0.0, 0.0, 0.0, 0.0, 0.0, -0.0, 0.0, -0.0, -0.0, 0.0, -0.0, -0.0, 0.0, 0.0, 0.0, -0.0, -0.0, -0.0, 0.0, -0.0, -0.0, -0.0, 0.0, 0.0, -0.0, -0.0, -0.0, 0.0, -0.0, -0.0, -0.0, 0.03, 0.0, -0.02], "structure": {"cell_A": [[0.0, 7.63, 0.0], [-11.459, 0.0, 0.0], [0.0, 0.0, 57.6]], "symbols": "Mn Se Mn Se Mn Se Mn Se Mn Se Mn Se Mn Se Mn Se Mn Se Mn Se Mn Se Mn Se Mn Se Mn Se Mn Se Mn Se Mn Se Mn Se Mn Se Mn Se Mn Se Mn Se Mn Se Mn Se Mn Se Mn Se Mn Se Mn Se Mn Se Mn Se Mn Se Mn Se Mn Se Mn Se Mn Se Mn Se Mn Se Mn Se Mn Se Mn Se Mn Se Mn Se Mn Se Mn Se Mn Se Mn Se Mn Se Mn Se Mn Se Mn Se Mn Se Mn Se Mn Se Mn Se O Ba O Nb O O Ba O O Nb O Ba O O Ba O Nb O O Ba O O Nb O Ba O O Ba O Nb O O Ba O O Nb O Ba O O Ba O Nb O O Ba O O Nb O Ba O O Ba O Nb O O Ba O O Nb O Ba O O Ba O Nb O O Ba O O Nb O Ba O O Ba O Nb O O Ba O O Nb O Ba O O Ba O Nb O O Ba O O Nb O Ba O", "substrate_atoms": 108, "positions_from_the_learned_potential_A": [[-7.64, 7.61, 7.37], [-5.73, 1.88, 7.15], [-7.64, 3.79, 7.37], [-5.73, 5.69, 7.15], [-5.73, 1.88, 9.9], [-7.64, 3.79, 10.01], [-5.73, 5.7, 9.9], [-7.64, 7.6, 10.01], [-7.64, 3.79, 12.71], [-5.73, 5.7, 12.71], [-7.64, 7.6, 12.71], [-5.73, 1.88, 12.71], [-5.73, 5.7, 15.41], [-7.64, 7.61, 15.41], [-5.73, 1.88, 15.41], [-7.64, 3.79, 15.41], [-7.64, 7.61, 18.11], [-5.73, 1.89, 18.11], [-7.64, 3.8, 18.11], [-5.73, 5.7, 18.11], [-5.73, 1.89, 20.81], [-7.64, 3.8, 20.81], [-5.73, 5.71, 20.81], [-7.64, 7.62, 20.81], [-7.64, 3.81, 23.51], [-5.73, 5.71, 23.51], [-7.64, 7.62, 23.51], [-5.73, 1.9, 23.51], [-5.72, 5.76, 26.38], [-7.63, 7.63, 26.29], [-5.73, 1.89, 26.43], [-7.64, 3.81, 26.31], [-7.66, 0.03, 29.47], [-5.72, 1.96, 29.15], [-3.65, 3.76, 29.08], [-5.73, 5.8, 29.12], [-3.82, 7.61, 7.37], [-1.91, 1.88, 7.15], [-3.82, 3.79, 7.37], [-1.91, 5.69, 7.15], [-1.91, 1.88, 9.9], [-3.82, 3.79, 10.01], [-1.91, 5.7, 9.9], [-3.82, 7.6, 10.01], [-3.82, 3.79, 12.71], [-1.91, 5.7, 12.71], [-3.82, 7.6, 12.71], [-1.91, 1.88, 12.71], [-1.91, 5.7, 15.41], [-3.82, 7.61, 15.41], [-1.91, 1.88, 15.41], [-3.82, 3.79, 15.41], [-3.82, 7.61, 18.11], [-1.91, 1.89, 18.11], [-3.82, 3.8, 18.11], [-1.91, 5.7, 18.11], [-1.91, 1.89, 20.81], [-3.82, 3.8, 20.81], [-1.91, 5.71, 20.81], [-3.82, 7.62, 20.81], [-3.82, 3.81, 23.51], [-1.91, 5.71, 23.51], [-3.82, 7.62, 23.51], [-1.91, 1.9, 23.51], [-1.98, 5.75, 26.29], [-3.83, 0.0, 26.28], [-1.96, 1.86, 26.27], [-3.82, 3.81, 26.31], [-3.8, 0.03, 29.49], [-1.75, 1.85, 29.04], [-11.45, 3.8, 28.46], [-1.82, 5.7, 29.06], [-0.0, 7.61, 7.37], [-9.55, 1.88, 7.15], [-0.0, 3.79, 7.37], [-9.55, 5.69, 7.15], [-9.55, 1.88, 9.9], [-0.0, 3.79, 10.01], [-9.55, 5.7, 9.9], [-0.0, 7.6, 10.01], [-11.46, 3.79, 12.71], [-9.55, 5.7, 12.71], [-11.46, 7.6, 12.71], [-9.55, 1.88, 12.71], [-9.55, 5.7, 15.41], [-11.46, 7.61, 15.41], [-9.55, 1.88, 15.41], [-11.46, 3.79, 15.41], [-11.46, 7.61, 18.11], [-9.55, 1.89, 18.11], [-11.46, 3.8, 18.11], [-9.55, 5.7, 18.11], [-9.55, 1.89, 20.81], [-11.46, 3.8, 20.81], [-9.55, 5.71, 20.81], [-11.46, 7.62, 20.81], [-11.46, 3.81, 23.51], [-9.55, 5.71, 23.51], [-11.46, 7.62, 23.51], [-9.55, 1.9, 23.51], [-9.49, 5.75, 26.29], [-11.46, 7.61, 26.15], [-9.49, 1.86, 26.26], [-0.0, 3.8, 26.05], [-11.46, 7.56, 28.72], [-9.7, 1.85, 29.02], [-7.8, 3.76, 29.06], [-9.64, 5.69, 29.07], [-6.2, 5.45, 50.45], [-8.56, 4.54, 50.05], [-0.57, 0.73, 49.58], [-5.76, 6.67, 49.15], [-7.27, 3.41, 48.12], [-9.9, 3.29, 48.21], [-8.39, 0.98, 47.93], [-9.64, 6.47, 48.76], [-6.81, 6.34, 47.65], [-5.7, 3.1, 47.21], [-5.78, 1.42, 46.49], [-8.59, 4.94, 46.24], [-5.6, 4.3, 45.8], [-8.68, 7.51, 45.51], [-5.77, 6.9, 45.11], [-8.56, 2.84, 44.8], [-8.63, 1.14, 44.13], [-10.12, 5.51, 43.32], [-7.15, 5.5, 43.34], [-5.77, 3.21, 43.21], [-7.14, 0.92, 43.08], [-10.12, 0.92, 43.08], [-8.63, 5.29, 42.28], [-8.63, 3.59, 41.59], [-0.03, 7.15, 41.28], [-8.62, 6.54, 40.91], [-5.76, 2.09, 40.62], [-8.63, 1.47, 40.24], [-0.03, 5.03, 39.93], [-5.76, 3.34, 39.24], [-7.26, 0.08, 38.43], [-10.02, 0.07, 38.46], [-8.63, 5.41, 38.32], [-10.01, 3.11, 38.19], [-7.25, 3.12, 38.2], [-5.76, 7.48, 37.4], [-5.76, 5.73, 36.86], [-8.6, 1.72, 36.42], [-5.77, 1.04, 35.95], [-8.71, 4.3, 35.77], [-5.77, 3.71, 35.38], [-9.02, 7.28, 35.04], [-8.7, 5.58, 34.42], [-10.12, 2.11, 32.87], [-7.28, 2.34, 33.49], [-5.78, 0.13, 33.25], [-7.06, 5.5, 33.63], [-10.15, 5.23, 33.35], [-8.45, 2.07, 32.09], [-7.85, 0.41, 31.45], [-0.06, 4.0, 31.56], [-8.12, 3.57, 31.05], [-0.47, 5.45, 50.45], [-2.83, 4.54, 50.05], [-6.3, 0.73, 49.58], [-0.03, 6.67, 49.15], [-1.54, 3.41, 48.12], [-4.17, 3.29, 48.21], [-2.66, 0.98, 47.93], [-3.92, 6.47, 48.76], [-1.08, 6.34, 47.65], [-11.43, 3.1, 47.21], [-0.05, 1.42, 46.49], [-2.86, 4.94, 46.24], [-11.33, 4.3, 45.8], [-2.95, 7.51, 45.51], [-0.04, 6.9, 45.11], [-2.84, 2.84, 44.8], [-2.9, 1.14, 44.13], [-4.39, 5.51, 43.32], [-1.42, 5.5, 43.34], [-0.04, 3.21, 43.21], [-1.41, 0.92, 43.08], [-4.39, 0.92, 43.08], [-2.9, 5.29, 42.28], [-2.9, 3.59, 41.59], [-5.76, 7.15, 41.28], [-2.89, 6.54, 40.91], [-0.04, 2.09, 40.62], [-2.9, 1.47, 40.24], [-5.76, 5.03, 39.93], [-0.03, 3.34, 39.24], [-1.53, 0.08, 38.43], [-4.29, 0.07, 38.46], [-2.9, 5.41, 38.32], [-4.28, 3.11, 38.19], [-1.52, 3.12, 38.2], [-0.04, 7.48, 37.4], [-0.02, 5.79, 36.69], [-2.92, 1.73, 36.43], [-0.02, 1.17, 36.05], [-2.81, 4.3, 35.77], [-0.03, 3.67, 35.3], [-2.49, 7.27, 35.08], [-2.82, 5.59, 34.43], [-4.28, 2.35, 33.5], [-1.41, 2.12, 32.98], [-0.02, 7.63, 33.66], [-1.37, 5.25, 33.36], [-4.46, 5.52, 33.65], [-3.06, 2.06, 32.15], [-3.62, 0.4, 31.48], [-5.74, 4.24, 31.82], [-3.33, 3.56, 31.08]], "relaxed_positions_A": [[-7.64, 7.61, 7.37], [-5.73, 1.88, 7.15], [-7.64, 3.79, 7.37], [-5.73, 5.69, 7.15], [-5.73, 1.88, 9.9], [-7.64, 3.79, 10.01], [-5.73, 5.7, 9.9], [-7.64, 7.6, 10.01], [-7.64, 3.79, 12.71], [-5.73, 5.7, 12.71], [-7.64, 7.6, 12.71], [-5.73, 1.88, 12.71], [-5.73, 5.7, 15.41], [-7.64, 7.61, 15.41], [-5.73, 1.88, 15.41], [-7.64, 3.79, 15.41], [-7.64, 7.61, 18.11], [-5.73, 1.89, 18.11], [-7.64, 3.8, 18.11], [-5.73, 5.7, 18.11], [-5.73, 1.89, 20.81], [-7.64, 3.8, 20.81], [-5.73, 5.71, 20.81], [-7.64, 7.62, 20.81], [-7.64, 3.81, 23.51], [-5.73, 5.71, 23.51], [-7.64, 7.62, 23.51], [-5.73, 1.9, 23.51], [-5.73, 5.75, 26.34], [-7.64, 7.62, 26.29], [-5.73, 1.87, 26.39], [-7.64, 3.8, 26.31], [-7.65, 0.05, 29.41], [-5.72, 1.97, 29.11], [-3.64, 3.76, 28.99], [-5.72, 5.84, 29.06], [-3.82, 7.61, 7.37], [-1.91, 1.88, 7.15], [-3.82, 3.79, 7.37], [-1.91, 5.69, 7.15], [-1.91, 1.88, 9.9], [-3.82, 3.79, 10.01], [-1.91, 5.7, 9.9], [-3.82, 7.6, 10.01], [-3.82, 3.79, 12.71], [-1.91, 5.7, 12.71], [-3.82, 7.6, 12.71], [-1.91, 1.88, 12.71], [-1.91, 5.7, 15.41], [-3.82, 7.61, 15.41], [-1.91, 1.88, 15.41], [-3.82, 3.79, 15.41], [-3.82, 7.61, 18.11], [-1.91, 1.89, 18.11], [-3.82, 3.8, 18.11], [-1.91, 5.7, 18.11], [-1.91, 1.89, 20.81], [-3.82, 3.8, 20.81], [-1.91, 5.71, 20.81], [-3.82, 7.62, 20.81], [-3.82, 3.81, 23.51], [-1.91, 5.71, 23.51], [-3.82, 7.62, 23.51], [-1.91, 1.9, 23.51], [-1.98, 5.73, 26.28], [-3.82, -0.01, 26.28], [-1.96, 1.84, 26.25], [-3.82, 3.8, 26.31], [-3.8, 0.05, 29.44], [-1.74, 1.86, 29.01], [-11.45, 3.88, 28.41], [-1.82, 5.73, 29.04], [-0.0, 7.61, 7.37], [-9.55, 1.88, 7.15], [-0.0, 3.79, 7.37], [-9.55, 5.69, 7.15], [-9.55, 1.88, 9.9], [-0.0, 3.79, 10.01], [-9.55, 5.7, 9.9], [-0.0, 7.6, 10.01], [-11.46, 3.79, 12.71], [-9.55, 5.7, 12.71], [-11.46, 7.6, 12.71], [-9.55, 1.88, 12.71], [-9.55, 5.7, 15.41], [-11.46, 7.61, 15.41], [-9.55, 1.88, 15.41], [-11.46, 3.79, 15.41], [-11.46, 7.61, 18.11], [-9.55, 1.89, 18.11], [-11.46, 3.8, 18.11], [-9.55, 5.7, 18.11], [-9.55, 1.89, 20.81], [-11.46, 3.8, 20.81], [-9.55, 5.71, 20.81], [-11.46, 7.62, 20.81], [-11.46, 3.81, 23.51], [-9.55, 5.71, 23.51], [-11.46, 7.62, 23.51], [-9.55, 1.9, 23.51], [-9.48, 5.73, 26.29], [-11.46, 7.59, 26.12], [-9.5, 1.84, 26.24], [-0.0, 3.79, 26.03], [-11.46, 7.59, 28.66], [-9.72, 1.86, 29.0], [-7.81, 3.77, 28.98], [-9.65, 5.73, 29.05], [-6.2, 5.45, 50.42], [-8.56, 4.54, 50.01], [-0.57, 0.73, 49.55], [-5.76, 6.68, 49.12], [-7.27, 3.41, 48.08], [-9.9, 3.3, 48.18], [-8.39, 0.98, 47.9], [-9.64, 6.48, 48.73], [-6.81, 6.34, 47.62], [-5.7, 3.1, 47.18], [-5.78, 1.42, 46.45], [-8.59, 4.94, 46.21], [-5.6, 4.3, 45.77], [-8.68, 7.52, 45.48], [-5.77, 6.9, 45.08], [-8.57, 2.85, 44.77], [-8.63, 1.14, 44.1], [-10.12, 5.52, 43.29], [-7.15, 5.51, 43.31], [-5.77, 3.22, 43.17], [-7.14, 0.92, 43.04], [-10.12, 0.93, 43.05], [-8.63, 5.29, 42.25], [-8.63, 3.6, 41.56], [-0.03, 7.16, 41.25], [-8.62, 6.54, 40.88], [-5.77, 2.09, 40.59], [-8.63, 1.48, 40.21], [-0.03, 5.04, 39.9], [-5.76, 3.34, 39.21], [-7.26, 0.08, 38.4], [-10.02, 0.08, 38.43], [-8.63, 5.41, 38.29], [-10.01, 3.12, 38.16], [-7.25, 3.12, 38.17], [-5.77, 7.49, 37.37], [-5.76, 5.74, 36.84], [-8.61, 1.73, 36.38], [-5.76, 1.06, 35.93], [-8.71, 4.29, 35.74], [-5.77, 3.73, 35.34], [-9.01, 7.24, 35.06], [-8.7, 5.56, 34.39], [-10.12, 2.11, 32.92], [-7.27, 2.36, 33.51], [-5.77, 0.14, 33.27], [-7.06, 5.5, 33.6], [-10.15, 5.22, 33.32], [-8.45, 2.07, 32.11], [-7.85, 0.42, 31.46], [-0.05, 3.96, 31.51], [-8.14, 3.55, 31.04], [-0.47, 5.45, 50.42], [-2.83, 4.54, 50.01], [-6.3, 0.73, 49.55], [-0.04, 6.68, 49.12], [-1.54, 3.41, 48.08], [-4.17, 3.3, 48.18], [-2.66, 0.98, 47.9], [-3.92, 6.48, 48.73], [-1.08, 6.34, 47.62], [-11.43, 3.1, 47.18], [-0.06, 1.42, 46.45], [-2.86, 4.94, 46.21], [-11.33, 4.3, 45.77], [-2.95, 7.52, 45.48], [-0.04, 6.9, 45.08], [-2.84, 2.85, 44.77], [-2.9, 1.14, 44.1], [-4.4, 5.52, 43.29], [-1.42, 5.51, 43.31], [-0.04, 3.22, 43.17], [-1.41, 0.92, 43.04], [-4.39, 0.93, 43.05], [-2.9, 5.29, 42.25], [-2.9, 3.6, 41.56], [-5.76, 7.16, 41.25], [-2.89, 6.54, 40.88], [-0.04, 2.09, 40.59], [-2.9, 1.48, 40.21], [-5.76, 5.04, 39.9], [-0.04, 3.34, 39.21], [-1.53, 0.08, 38.4], [-4.29, 0.08, 38.43], [-2.9, 5.41, 38.29], [-4.28, 3.12, 38.16], [-1.52, 3.12, 38.17], [-0.04, 7.49, 37.37], [-0.02, 5.78, 36.7], [-2.92, 1.73, 36.38], [-0.02, 1.17, 36.01], [-2.81, 4.29, 35.74], [-0.03, 3.67, 35.25], [-2.49, 7.24, 35.1], [-2.82, 5.57, 34.4], [-4.28, 2.37, 33.51], [-1.42, 2.13, 33.01], [-0.02, 7.62, 33.6], [-1.37, 5.24, 33.32], [-4.46, 5.51, 33.62], [-3.06, 2.07, 32.16], [-3.62, 0.41, 31.5], [-5.74, 4.26, 31.75], [-3.31, 3.55, 31.07]], "largest_force_eV_per_A": 0.049}, "notes_on_the_results": {"warnings": ["In the slab of Ba₃Nb₂O₈, the elements' potentials have shifted from the bulk's by amounts that differ by 0.36 eV, and their mean places its edges.", "Alone, the slab of Ba₃Nb₂O₈ has rearranged, moving an atom of O by 1.5 Å. Its bare levels are that slab's, and the work is measured against it."]}, "run_times": ["structure search with the learned potential PET-MAD and D3 (212 atoms): 512 s on 16 vCPUs (AMD EPYC).", "r²SCAN+rVV10 potentials and edges of a bulk crystal in our DFT code, 2 runs (4 to 13 atoms): 6 to 10 s each on 16 vCPUs (AMD EPYC).", "HSE06 band edges of a bulk crystal in our DFT code, 2 runs (4 to 13 atoms): 11 to 18 s each on 16 vCPUs (AMD EPYC).", "r²SCAN+rVV10 relaxation of a slab in our DFT code, 3 runs (104 to 212 atoms): 66 to 2,122 s each on 16 vCPUs (AMD EPYC).", "r²SCAN+rVV10 single point of a slab in our DFT code (212 atoms): 414 s on 60 vCPUs (AMD EPYC).", "r²SCAN+rVV10 single point of a slab in our DFT code, 2 runs (104 to 108 atoms): 84 to 227 s each on 16 vCPUs (AMD EPYC, Intel Xeon)."]}